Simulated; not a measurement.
{"material": "R3m GeTe(11-20) on F-43m AlSb(110)", "family": "junctions of semiconductors and insulators", "design": {"substrate": "AlSb", "film": "GeTe", "fit": 1}, "method": "One abrupt interface between two stoichiometric slabs in vacuum, at 0 K, with the film strained to the substrate. Indices are on the axes of each space group's standard setting. Each crystal was relaxed beforehand in r²SCAN+rVV10 in VASP. The learned potential PET-MAD ranked its faces and endings, and with D3 chose the arrangement, and but for magnetic metals and some other magnets set the film's thinning and inner displacements and each slab's far face, which DFT holds as they are. r²SCAN+rVV10 in our DFT code (PAW, 480 eV, dipole correction) relaxed up to 6 Å on each side of the interface, and the same atoms of each slab alone, for up to three pairs of endings. The values are those of the pair with the highest work of separation less the cost of its two cuts, which is the potential's less what the bare slabs gain in DFT. Band edges are those of the unstrained bulk crystals in HSE06, plus any spin–orbit shift, lined up by the atoms' potentials in each slab's middle, and followed to the interface along any field there. The spin–orbit shifts of GeTe are HSE06's own, on that build. They're how far the whole zone's edges move, against the mean potential, when the coupling is turned on. The spin–orbit shifts of AlSb are from r²SCAN in VASP.", "check_against_measurements": {"summary": "The valence offsets were compared with published measurements on 103 pairs, whatever face was measured, and the conduction offsets on 40, many of them derived from measured gaps. They were 0.91 and 0.93 eV off (root mean square). Half of the valence offsets were within 0.38 eV, but 19 missed by over 1 eV, and the worst by 3.9 eV. Sorted afterwards, those with a face that is said to be made neutral by a partly filled plane, or with a warning of a field, did no better than predicting no change, and those with a gap of over 6 eV were about 1.2 eV off. The work and the dipole are unchecked. About a fifth of the library was added after this comparison: most of its magnets, ordered alloys and semimetals, every crystal of over 24 atoms, and those with Pr, Nd or a noble gas.", "properties": {"valence offset": {"bar": "missed, with a mean error in a change of 0.92 eV, against a bar of 0.35 and 1.76 for predicting no change", "least_change_taken_as_resolved": "0.95 eV"}, "conduction offset": {"bar": "missed, with a mean error in a change of 0.70 eV, against a bar of 0.35 and 1.42 for predicting no change", "least_change_taken_as_resolved": "0.95 eV"}}}, "known_limit": "Our DFT code often warns that a k-mesh, which is shifted off Γ, lacks the crystal's symmetry. For 107 bulk crystals with that warning, the HSE06 gaps were within 0.1 eV of VASP's. Its effect on the slabs is untested.", "warnings": ["Nothing tests how far the two crystals would react in time, or whether this interface could be grown. Other faces, endings or oxygen contents can give very different values."], "caution": "Some of these results are doubtful; see the notes after them.", "substrate": {"formula": "AlSb", "space_group": "F-43m", "lattice_lengths_A": [6.165, 6.165, 6.165], "face": "(110)", "cells_in_the_ending": 1, "outer_planes_before_relaxing": "AlSb, AlSb at 2.2 Å", "on_the_relaxed_bare_face": "each element's outermost atom lies at a depth of 0.0 Å for Sb and 0.8 Å for Al", "hse06_gap_eV": 1.55, "r2scan_rvv10_gap_without_spin_orbit_coupling_eV": 1.45, "spin_orbit_coupling_included": true, "bare_ionisation_energy_eV": 5.07, "bare_electron_affinity_eV": 3.52}, "film": {"formula": "GeTe", "space_group": "R3m", "lattice_lengths_A": [4.177, 4.177, 10.751], "face": "(11-20)", "cells_in_the_ending": 1, "outer_planes_before_relaxing": "GeTe, GeTe at 2.1 Å", "on_the_relaxed_bare_face": "each element's outermost atom lies at a depth of 0.0 Å for Te and 0.2 Å for Ge", "note": "The lattice lengths are the unstrained crystal's, and the bare levels the strained film's.", "hse06_gap_eV": 0.6, "r2scan_rvv10_gap_without_spin_orbit_coupling_eV": 0.55, "spin_orbit_coupling_included": true, "bare_ionisation_energy_eV": 4.68, "bare_electron_affinity_eV": 4.08}, "fit": "1 cell of GeTe(11-20) on 1 of AlSb(110), with [1-10-1] along [1-10], in 26.9 Å² and 44 atoms; the film is strained by +4.4% and −0.7% in the plane and −0.5% along its normal", "values": {"valence_offset_eV": 0.41, "conduction_offset_eV": -0.54, "work_of_separation_J_per_m2": 0.95, "shortest_distance_across_A": 2.68, "interface_dipole_eV": 0.03, "alignment": "straddling (type I), with the lower conduction edge in GeTe and the higher valence edge in GeTe"}, "standard_errors": {}, "definitions": {"valence_offset_eV": "The film's valence edge less the substrate's.", "conduction_offset_eV": "The film's conduction edge less the substrate's.", "work_of_separation_J_per_m2": "The energy to part the interface into two relaxed slabs, with the film still strained.", "shortest_distance_across_A": "The shortest distance between an atom of the substrate and one of the film.", "interface_dipole_eV": "How far joining raises the film's levels against the substrate's, from where a common vacuum level puts them."}, "search": ["the learned potential PET-MAD, with D3's dispersion, relaxed 32 placings, and has a work of separation of 0.96 J/m² for this one", "AlSb ends, before relaxing and in one cell of its face, in AlSb, AlSb at 2.2 Å", "GeTe ends, before relaxing and in one cell of its face, in GeTe, GeTe at 2.1 Å"], "other_endings": [], "bonding": "shortest distance across 2.68 Å (Te–Al, the film's atom first); contacts within 1.17 times their covalent radii and 0.7 Å of both atoms' shortest: Te–Al 3.7 per nm² at 2.68 Å, Ge–Sb 3.7 per nm² at 2.83 Å", "structure": {"cell_A": [[4.359, 0.0, 0.0], [0.0, 6.165, 0.0], [0.0, 0.0, 60.48]], "symbols": "Al Sb Al Sb Al Sb Al Sb Al Sb Al Sb Al Sb Al Sb Al Sb Al Sb Al Sb Ge Te Ge Te Ge Te Ge Te Ge Te Ge Te Ge Te Ge Te Ge Te Ge Te Ge Te", "substrate_atoms": 22, "positions_from_the_learned_potential_A": [[4.35, 0.49, 8.47], [2.18, 1.73, 7.66], [2.18, 3.06, 9.99], [0.0, 4.61, 10.12], [4.36, 0.02, 12.28], [2.18, 1.57, 12.24], [2.18, 3.08, 14.44], [0.0, 4.62, 14.44], [0.0, 0.0, 16.62], [2.18, 1.54, 16.62], [2.18, 3.08, 18.8], [0.0, 4.62, 18.8], [0.0, 0.0, 20.98], [2.18, 1.54, 20.98], [2.18, 3.08, 23.16], [0.0, 4.62, 23.16], [0.01, 0.01, 25.32], [2.19, 1.54, 25.34], [2.16, 3.08, 27.51], [4.34, 4.6, 27.47], [0.08, 0.04, 29.57], [2.25, 1.6, 29.71], [0.35, 1.88, 52.59], [0.36, 5.34, 52.82], [2.65, 5.12, 50.96], [2.49, 2.21, 50.8], [0.59, 1.87, 48.51], [0.38, 5.3, 48.6], [2.88, 5.11, 46.53], [2.56, 2.16, 46.53], [0.7, 2.03, 44.45], [0.38, 5.24, 44.45], [2.88, 5.11, 42.37], [2.56, 2.16, 42.38], [0.7, 2.03, 40.3], [0.38, 5.24, 40.3], [2.88, 5.11, 38.22], [2.56, 2.16, 38.22], [0.69, 1.95, 36.14], [0.38, 5.26, 36.11], [2.79, 5.31, 33.96], [2.55, 2.02, 34.02], [0.69, 2.2, 31.98], [0.41, 5.0, 31.95]], "relaxed_positions_A": [[4.35, 0.49, 8.47], [2.18, 1.73, 7.66], [2.18, 3.06, 9.99], [0.0, 4.61, 10.12], [4.36, 0.02, 12.28], [2.18, 1.57, 12.24], [2.18, 3.08, 14.44], [0.0, 4.62, 14.44], [0.0, 0.0, 16.62], [2.18, 1.54, 16.62], [2.18, 3.08, 18.8], [0.0, 4.62, 18.8], [0.0, 0.0, 20.98], [2.18, 1.54, 20.98], [2.18, 3.08, 23.16], [0.0, 4.62, 23.16], [0.0, 0.01, 25.33], [2.18, 1.55, 25.34], [2.17, 3.09, 27.52], [4.35, 4.62, 27.49], [0.05, 0.06, 29.6], [2.23, 1.62, 29.73], [0.36, 1.8, 52.54], [0.37, 5.26, 52.77], [2.66, 5.04, 50.91], [2.5, 2.13, 50.74], [0.59, 1.79, 48.45], [0.39, 5.22, 48.54], [2.89, 5.03, 46.47], [2.57, 2.07, 46.47], [0.71, 1.95, 44.39], [0.39, 5.16, 44.4], [2.89, 5.03, 42.32], [2.57, 2.07, 42.32], [0.71, 1.95, 40.24], [0.39, 5.16, 40.24], [2.89, 5.03, 38.16], [2.57, 2.07, 38.17], [0.7, 1.94, 36.12], [0.39, 5.18, 36.08], [2.8, 5.31, 33.99], [2.56, 2.03, 34.01], [0.66, 2.2, 32.01], [0.41, 5.04, 31.97]], "largest_force_eV_per_A": 0.01}, "notes_on_the_results": {"warnings": ["The comparison with measurements had no search of the whole zone, and took every spin–orbit shift from r²SCAN, so it doesn't test how the edges of GeTe are found here."]}, "run_times": ["structure search with the learned potential PET-MAD and D3 (44 atoms): 130 s on 16 vCPUs (AMD EPYC).", "r²SCAN+rVV10 potentials and edges of a bulk crystal in our DFT code, 2 runs (2 atoms): 8 to 11 s each on 16 vCPUs (AMD EPYC).", "HSE06 band edges of a bulk crystal in our DFT code, 2 runs (2 atoms): 11 to 15 s each on 16 vCPUs (AMD EPYC).", "r²SCAN+rVV10 relaxation of a slab in our DFT code, 3 runs (22 to 44 atoms): 25 to 196 s each on 16 vCPUs (AMD EPYC, Intel Xeon).", "r²SCAN+rVV10 single point of a slab in our DFT code, 3 runs (22 to 44 atoms): 18 to 100 s each on 16 vCPUs (AMD EPYC, Intel Xeon).", "HSE06 band edges of AlSb, at listed points and over the zone, in our DFT code (2 atoms): 10 s on 16 vCPUs (AMD EPYC).", "HSE06 band edges of GeTe, at listed points and over the zone, in our DFT code (2 atoms): 11 s on 16 vCPUs (AMD EPYC).", "HSE06 band edges of GeTe over the zone, without and with spin–orbit coupling, each started from r²SCAN, in our DFT code (2 atoms): 110 s on 16 vCPUs (Intel Xeon)."]}